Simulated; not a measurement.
{"formula": "La2Pt4In3Si", "space_group": "P-4m2", "property": "orbital make-up of the electronic states", "method": {"name": "r²SCAN, with Löwdin's projections of the states", "program": "our DFT code", "known_error": "In our tests on 61 crystals, our DFT code and VASP agreed within 0.05 eV on a centre and 1 point on a share nine times in ten, but another choice of orbitals often changes a share by 10 to 60% of itself, and typically moves a centre by 0.1 eV, or by 0.3 for an early metal's d and 0.7 for a metal's p."}, "notes": ["Our DFT code projects the states on free atoms' orbitals, made orthogonal by Löwdin's method, and our own script averages over energy, so counts and shares are approximate.", "A shell's centre is the mean energy of the middle 80% of its filled states, over all its element's atoms, and its marks are the means around their 10% and 90% points. Its count includes its share of the bonds, so a formally empty shell has one too.", "Energies are from the Fermi level, and states are counted down to −12 eV, or −17 for La 5d, In 5s, In 5p and Si 3p. A shell may have gaps between its marks, so its centre is a mean and needn't be a level. Weight in a distant band can pull a mark far out, and the centre too.", "Densities of states are of both spins, and are converged to about 5%, except beside narrow peaks and in dips. Those at the Fermi level are averaged over about 0.1 eV, so beside a steep edge they take in its tail.", "The rest of the states lies in shells that aren't named, such as most elements' outer s, or in no orbital, as between the atoms. Most metals' empty p shells aren't projected on, so their neighbours' counts and shares take in part of that weight.", "The d shell of La is wide enough to take in part of the neighbours' states, so its weight in the filled states and at the Fermi level can be too high.", "The f shell of La is empty in the free atom, so its count is mixed in from other states, and its weight in the filled states and at the Fermi level depends much on the projection.", "These states are calculated without spin–orbit coupling, which would split In 5p and Pt 5d."], "structure": {"cell": {"a": 4.606, "c": 10.298}, "sites": [["La", "2g", 0, 0.5, 0.2503], ["Pt", "1a", 0, 0, 0], ["Pt", "1b", 0.5, 0.5, 0], ["Pt", "2g", 0, 0.5, 0.6141], ["In", "1c", 0.5, 0.5, 0.5], ["In", "2g", 0, 0.5, 0.8692], ["Si", "1d", 0, 0, 0.5]], "relaxed_in": "r²SCAN", "starting_structure": "a guess, made by putting other elements into a known structure and scaling its cell"}, "values": {"filled_shells": {"La 5d": {"electrons_per_atom": 2.0, "centre_eV": -2.54, "lower_mark_eV": -6.7, "upper_mark_eV": -0.3}, "La 4f": {"electrons_per_atom": 0.2, "centre_eV": -1.84, "lower_mark_eV": -4.6, "upper_mark_eV": -0.2}, "Pt 5d": {"electrons_per_atom": 9.0, "centre_eV": -3.36, "lower_mark_eV": -4.9, "upper_mark_eV": -1.9}, "In 5s": {"electrons_per_atom": 1.2, "centre_eV": -6.14, "lower_mark_eV": -8.1, "upper_mark_eV": -1.5}, "In 5p": {"electrons_per_atom": 2.1, "centre_eV": -3.09, "lower_mark_eV": -6.2, "upper_mark_eV": -0.4}, "Si 3p": {"electrons_per_atom": 2.8, "centre_eV": -3.27, "lower_mark_eV": -6.3, "upper_mark_eV": -0.6}}, "states_at_the_fermi_level_per_eV_per_atom": 0.56, "mean_states_per_eV_per_atom_in_ranges_from_the_fermi_level": {"−1.5 to 0 eV": 0.5, "−0.3 to 0 eV": 0.55, "0 to 0.3 eV": 0.54, "0 to 1.5 eV": 0.49}, "shares_at_the_fermi_level_percent": {"In 5p": 30, "La 5d": 29, "Pt 5d": 20, "Si 3p": 5, "In 5s": 4, "La 4f": 4, "the rest": 9}, "states_at_the_fermi_level_per_eV_per_atom_of_its_element": {"La 5d": 0.82, "La 4f": 0.1, "Pt 5d": 0.27, "In 5s": 0.073, "In 5p": 0.55, "Si 3p": 0.28}}, "ground_state": {"method": "r²SCAN", "program": "our DFT code", "energy_above_hull_meV_per_atom": 141, "magnetic_order": "none"}, "notes_on_the_results": {"notes": ["Within 1.5 eV of the Fermi level the density of states, per eV and atom and averaged over about 0.1 eV, is highest (0.64) at −0.40 eV. Within 1.5 eV of the Fermi level it is lowest (0.30) at −1.25 eV."]}, "run_times": {"this_property": ["Our DFT code, r²SCAN single point with density of states (10 atoms, 256 k-points, 1,372-point k-mesh for the density of states): 38 s on 16 vCPUs (AMD EPYC)."]}}